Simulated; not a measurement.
{"material": "amorphous Ge₁₅Se₆₃.₈S₂₁.₂", "family": "chalcogenide glasses", "design": {"Ge": 15, "As": 0, "Sb": 0, "Si": 0, "Ga": 0, "chalcogens": {"Se": 75, "S": 25}}, "nominal_atomic_percent": {"Ge": 15, "Se": 63.75, "S": 21.25}, "method": "One small cell of this glass, which a learned potential quenched from the melt. r²SCAN-D3 in the DFT code relaxed the atoms without spin, in a cell whose volume the potential had set, and HSE06 was run on the result. A gap lies between a cell's highest filled and lowest empty levels at Γ. The gap without tail states leaves about four orbitals per hundred atoms out of each band. The formation energy is from the elements' crystals, with no correction. The quench is many orders of magnitude faster than any real melt's, and the glass has no hydrogen or pores, so a deposited film may be denser or lighter. This composition may crystallise or unmix when it is really melted. In tests r²SCAN-D3 lowered the potential's resting cells by 20 to 75 meV/atom, so the potential's structures are approximate.", "check_against_measurements": "None of these values has been checked against measurements.", "atoms_in_the_cell": {"Ge": 12, "S": 17, "Se": 51}, "shows_crystalline_order": false, "formation_energy_ev_per_atom": -0.042, "r2scan_gap_ev": 1.277, "r2scan_gap_without_tail_states_ev": 1.773, "hse06_gap_ev": 1.868, "hse06_gap_without_tail_states_ev": 2.423, "relaxation": {"converged": true, "steps": 23, "energy_change_ev": -3.126, "largest_force_left_ev_per_angstrom": 0.053}, "structure_from_the_learned_potential": {"cubic_cell_side_angstrom": 13.595, "positions_angstrom": {"Ge": [[2.507, 0.154, 10.772], [9.657, 11.097, 9.449], [1.164, 6.273, 10.329], [11.628, 5.479, 11.596], [1.528, 12.866, 0.697], [7.182, 10.59, 1.766], [1.865, 0.933, 3.228], [3.69, 4.932, 12.291], [12.15, 13.518, 8.203], [12.179, 10.559, 6.992], [0.646, 5.494, 0.159], [9.183, 11.834, 12.897]], "S": [[7.265, 10.702, 13.137], [2.988, 10.431, 11.067], [9.833, 8.474, 1.583], [13.205, 11.618, 8.66], [11.383, 7.471, 12.619], [9.527, 7.304, 13.505], [10.591, 10.829, 11.466], [3.093, 7.621, 2.057], [9.123, 4.85, 9.281], [9.641, 5.582, 3.625], [3.216, 0.565, 1.456], [12.844, 4.049, 12.791], [6.939, 0.313, 11.225], [1.906, 10.658, 0.712], [3.745, 12.008, 10.017], [3.896, 1.666, 11.682], [4.255, 1.633, 5.691]], "Se": [[8.715, 3.556, 0.859], [2.587, 6.09, 7.076], [10.4, 9.363, 7.97], [0.446, 5.589, 6.198], [5.856, 3.946, 12.132], [7.289, 10.734, 9.532], [5.837, 5.546, 2.702], [12.468, 0.391, 5.88], [3.838, 6.315, 3.687], [9.835, 13.353, 8.693], [8.534, 12.285, 2.739], [10.141, 3.082, 8.381], [4.838, 0.878, 7.715], [3.688, 9.655, 5.719], [9.516, 4.397, 11.405], [2.259, 7.709, 8.766], [5.374, 11.009, 4.798], [2.794, 0.037, 5.234], [13.573, 13.319, 2.444], [4.939, 10.931, 2.461], [10.4, 11.992, 1.34], [1.624, 10.725, 5.243], [1.083, 7.432, 12.417], [10.604, 4.324, 2.065], [9.454, 3.187, 6.143], [0.112, 9.047, 5.993], [2.388, 4.255, 10.437], [0.613, 13.411, 12.172], [1.369, 3.241, 3.57], [5.282, 4.526, 8.133], [6.028, 8.018, 7.429], [6.691, 6.174, 12.089], [2.591, 4.232, 0.666], [5.382, 3.256, 2.366], [3.8, 10.664, 13.164], [7.547, 2.338, 2.51], [7.827, 8.426, 2.531], [6.442, 2.467, 8.327], [4.533, 7.16, 12.213], [12.59, 5.861, 9.465], [11.407, 11.977, 5.226], [1.749, 1.153, 8.73], [6.737, 5.856, 6.847], [13.151, 1.731, 9.371], [13.229, 6.207, 2.212], [5.373, 0.436, 12.786], [10.785, 4.995, 5.415], [7.277, 8.399, 9.399], [8.813, 0.537, 12.336], [1.022, 8.054, 2.722], [0.579, 3.256, 5.814]]}}, "structure_relaxed_by_dft": {"cubic_cell_side_angstrom": 13.595, "positions_angstrom": {"Ge": [[2.397, 0.116, 10.761], [9.741, 10.951, 9.154], [0.506, 6.514, 10.335], [11.016, 5.545, 11.81], [1.698, 13.521, 0.822], [7.644, 10.605, 1.759], [2.402, 1.503, 3.303], [3.301, 5.01, 11.893], [12.135, 13.547, 8.054], [12.192, 10.609, 6.62], [0.394, 5.607, 0.192], [9.608, 11.552, 12.628]], "S": [[7.796, 10.277, 13.133], [2.0, 10.438, 11.491], [10.019, 7.971, 2.28], [13.284, 11.639, 8.266], [10.156, 7.431, 12.659], [9.515, 6.592, 0.866], [10.905, 10.613, 11.064], [3.594, 7.46, 1.901], [8.564, 4.689, 9.565], [10.599, 5.034, 3.522], [3.572, 0.986, 1.459], [12.342, 4.28, 13.058], [7.378, 0.081, 10.826], [1.754, 11.314, 1.232], [2.932, 11.613, 10.124], [4.19, 1.092, 11.738], [4.965, 0.562, 5.604]], "Se": [[9.278, 2.361, 1.677], [2.381, 6.863, 7.243], [10.418, 9.33, 7.55], [0.586, 5.709, 6.071], [5.416, 3.971, 11.855], [7.428, 10.648, 9.613], [6.43, 5.728, 2.451], [12.389, 0.573, 5.789], [4.736, 6.7, 3.728], [9.817, 13.222, 8.454], [9.033, 12.47, 2.221], [9.693, 3.075, 8.374], [4.976, 0.842, 7.824], [3.659, 9.357, 5.237], [9.151, 4.03, 11.558], [1.223, 8.168, 8.747], [5.319, 10.82, 4.636], [2.848, 0.093, 5.18], [0.272, 0.756, 2.535], [5.428, 11.292, 2.278], [10.916, 11.746, 1.01], [1.62, 10.72, 4.979], [0.758, 7.546, 12.459], [11.09, 2.913, 2.98], [8.967, 3.604, 6.292], [13.508, 9.118, 5.297], [1.71, 4.498, 10.16], [0.65, 0.382, 12.331], [2.808, 3.716, 3.98], [4.598, 4.562, 8.086], [5.699, 8.03, 8.023], [6.313, 6.212, 11.695], [2.344, 4.282, 0.327], [5.922, 3.485, 1.893], [3.207, 10.543, 13.373], [7.379, 2.137, 3.12], [8.105, 8.695, 3.113], [6.113, 2.776, 8.414], [4.125, 7.222, 11.769], [11.833, 6.179, 9.697], [11.296, 12.22, 5.075], [1.742, 1.292, 8.778], [6.029, 6.055, 6.9], [13.082, 1.696, 9.356], [13.582, 6.274, 2.399], [5.647, 13.084, 12.12], [10.773, 5.109, 5.673], [7.291, 8.29, 9.819], [9.035, 0.256, 12.238], [1.606, 8.049, 2.446], [1.404, 3.578, 5.941]]}}, "run_times": ["a learned potential's quench at 0.5 K/ps in LAMMPS, 4 melts to a run, 4 runs (400 atoms): 5,446 to 5,536 s each on 4 vCPUs (AMD EPYC).", "a learned potential's quench of 6 small cells in LAMMPS (80 atoms): 241 s on 4 vCPUs (AMD EPYC).", "r²SCAN-D3 relaxation, 6 runs (80 atoms): 220 to 1,213 s each on 16 vCPUs (AMD EPYC, Intel Xeon).", "r²SCAN-D3 single point, 6 runs (80 atoms): 9 to 20 s each on 16 vCPUs (AMD EPYC, Intel Xeon).", "HSE06 single point, 6 runs (80 atoms): 24 to 80 s each on 16 vCPUs (AMD EPYC, Intel Xeon)."]}